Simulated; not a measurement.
{"series": "Thermal ALD from Ni(dmap)2 and AlI3 and then H2", "what_changes": "the film or its face", "about": "These values are gathered from the members' own records, and the series may have further members that aren't given here. A pair of members is compared in the methods that have both. The methods disagree on it if two put it in opposite orders, each by more than any stated margin, and it's otherwise too close to tell if one is within that margin. Signs are counted likewise. A percentage is null where the mean size is within the margin. Agreement between methods doesn't show that they're right.", "quantities": [{"quantity": "the lowest temperature at which the precursor by itself goes on depositing its metal, or a carbide, nitride, oxide or phosphide of it, in K", "methods_and_checks": ["Our own mean-field simulations of thermal ALD on one face of the film, every 25 °C from 50 to 650 °C, with rate constants from plane-wave DFT: rev-vdW-DF2's structures and vibrations, and each functional's single points. Doses are 10 Pa of the precursor for 2 s and 100 Pa of each co-reactant for 10 s. optB88-vdW is close kin to rev-vdW-DF2, and RPBE has no dispersion, which can give a molecule a false barrier to landing. The model has only the film's own surface and buries free carbon only where a quantity says so, so it can miss the decomposition that ends a real window. It assumes that by-products never return, so that an uphill cycle can run, that a dose of Si or B limits itself, and that just one layer of a compound film can react in a cycle, and mixes freely. It also assumes that H and a co-reactant's own species don't crowd the precursor's, though in DFT's layers they do. Many windows rest on that, so a note gives rev-vdW-DF2's value with shared crowding where it differs. Each cycle has its own list of steps, whose choice can change a carbon-bearing precursor's growth hundreds of times, and decide whether there is any. A full layer can jam, since a step's products need their whole size in it, which can give a false lack of growth. Growth can be very sensitive to those sizes: making one residue 7% smaller cut one cycle's a hundredfold, and giving fragments that differ only in H their own sizes, in place of one, moved some onsets by over 200 K, in several functionals alike. Growth counts as the film's where it's near its composition, the precursor doesn't go on depositing with its residues, and no one foreign solid stays favoured, with over one atom a nm² of its foreign elements on the face, through all the doses (in unlimited growth, the precursor's) of the last cycle, or of most of the last ones where they swing. One usually is after some dose, so a real film may be impure. Growth doesn't count as self-limited where a longer dose of the precursor, or of a co-reactant with Al or Zn, was found to raise the deposit steeply, to several layers. All four functionals put every checked deposition from a halide, a carbonyl or RuO4 too far uphill, by about half of its enthalpy's mean size, so a lack of growth, or etching, may be false even where they agree. This model missed our pass mark against published processes (70% of each outcome right, and temperatures within 50 K, better than guessing their median and 75% in order). So did an earlier version, whose cases guided its changes. It ran at its own doses, on flat faces, and is fitted to no case, but wasn't built blind to any. Growth counted, self-limited or not, at any temperature that the paper tried, unless one foreign solid stayed favoured. The figures are rev-vdW-DF2's. Its new cases are too few for a pass. Of 6 processes that grew the metal, it grew it in 3, but all of those are just old cases with one more dose. In 6 that grew an oxide or a nitride, it grew no metal, but nothing else either. For 7 precursors, its temperatures of decomposition were a mean 219 K from the published ones (42% of the absolute temperature; +162 K with its sign), or 120 K (23%; +40 K) if their carbon can become graphite, against 85 K for guessing their median. Many of the published ones are only upper bounds, and one is disputed. On the old cases, which are no test of the changes, it grew the metal in 19 of the 24 that did (RPBE in 4, and rev-vdW-DF2 in 2 if every adsorbate crowds every other), and wrongly in 3 of the 11 that didn't. It was off by 78 K (16%; +58 K) in 18 lowest reported temperatures of growth, against 47 K for guessing, and by 267 K (50%; +255 K) in 8 of decomposition, or 126 K (24%; +37 K) with graphite, against 86 K. Temperatures outside 50 to 650 °C count as those ends, and without graphite 9 of the 15 precursors didn't decompose below 650 °C. Most of the processes that grew the metal burn the ligands of Ru, Rh or Ir, and none confirms the model's growth from a chloride, or of a silicide or an aluminide. The model also missed our pass mark on published processes for Co, Cu, Ni, Pt, W and four nitrides, with no silicide or aluminide among them. They were listed beforehand, but the model was then changed after runs on closely related cycles, and a few weren't calculated. In rev-vdW-DF2 it grew the metal in 13 of 15 that did (7 if every adsorbate crowds every other, and 4 in RPBE), though two of those were only a Cu precursor's own decomposition. The count stayed at 13 until more of nitrogen's steps were added, which made it 14, but that came after these results had been seen, so the gain is no test. It grew the metal in just 2 of 12 more that had been set aside as poorer tests. It grew a conducting nitride in 2 of 10 that did, and only from 450 °C. Of 28 that gave an oxide, another nitride or nothing, it wrongly grew the conductor in 11 (4 with that crowding), and nothing in 14. With O₂ or O₃ as the only co-reactant, all 12 processes of Co, Cu, Ni and W really gave oxides, but it gave the metal in 7. It was off by a mean 122 K (23% of the absolute temperature; +89 K with its sign) in 11 lowest reported temperatures of growth, most of all on the nitrides, against 79 K for guessing their median. In 11 temperatures of decomposition, many only bounds and none on Cu or Ni, it was off by 264 K (51%; +264 K), or 135 K (26%; +84 K) with graphite, against 66 K. Those figures count as 650 °C the 2 that didn't grow below that, and the 7 that didn't decompose (1 with graphite)."], "members": [{"member": "NiAl(100)", "note": "Perhaps lower in rev-vdW-DF2, r²SCAN+rVV10 and optB88-vdW. With shared crowding, 373 K. Any metal from the precursor by itself grows at this compound face's rates, though it would soon cover the face, so such growth may be false. As the precursor lands, a ligand already lets go of much of its hold on the metal, so its binding includes that, and its first barriers aren't those of the whole molecule. Whether a search finds such a form is partly chance, and can make similar precursors' binding differ by over 2 eV. The precursor's carbon has no sink in the model's main runs, so any that stays shuts the face, and limits the growth by assumption. A lack of deposition by the precursor alone, or a window's upper end, is therefore no sign that it's stable. In the other limit, if its carbon can also become graphite with no barrier, which may be too easy, the precursor alone first goes on depositing at 50 °C in rev-vdW-DF2. Only bare C atoms and chains become graphite, so any other fragments can jam the face, and delay that by over 100 K. Near or below the simulated amounts of O*, DFT's layers rebuild the face or react, so their saturation is unsure, and a real face may go on reacting.", "rev-vdW-DF2": 323.0, "r²SCAN+rVV10": 323.0, "optB88-vdW": 323.0, "RPBE": 398.0}, {"member": "NiAl(110)", "note": "No temperature can be given in RPBE. With shared crowding, 398 K. Any metal from the precursor by itself grows at this compound face's rates, though it would soon cover the face, so such growth may be false. The precursor's carbon has no sink in the model's main runs, so any that stays shuts the face, and limits the growth by assumption. A lack of deposition by the precursor alone, or a window's upper end, is therefore no sign that it's stable. In the other limit, if its carbon can also become graphite with no barrier, which may be too easy, the precursor alone first goes on depositing at 75 °C in rev-vdW-DF2. Only bare C atoms and chains become graphite, so any other fragments can jam the face, and delay that by over 100 K. Near or below the simulated amounts of O*, DFT's layers rebuild the face or react, so their saturation is unsure, and a real face may go on reacting.", "rev-vdW-DF2": 348.0, "optB88-vdW": 398.0}, {"member": "Ni₂Al₃(10-11)", "note": "Any metal from the precursor by itself grows at this compound face's rates, though it would soon cover the face, so such growth may be false. As the precursor lands, a ligand already lets go of much of its hold on the metal, so its binding includes that, and its first barriers aren't those of the whole molecule. Whether a search finds such a form is partly chance, and can make similar precursors' binding differ by over 2 eV. The precursor's carbon has no sink in the model's main runs, so any that stays shuts the face, and limits the growth by assumption. A lack of deposition by the precursor alone, or a window's upper end, is therefore no sign that it's stable. In the other limit, if its carbon can also become graphite with no barrier, which may be too easy, the precursor alone first goes on depositing at 225 °C in rev-vdW-DF2. Only bare C atoms and chains become graphite, so any other fragments can jam the face, and delay that by over 100 K. Near or below the simulated amounts of O*, DFT's layers rebuild the face or react, so their saturation is unsure, and a real face may go on reacting.", "rev-vdW-DF2": 523.0, "r²SCAN+rVV10": 798.0, "optB88-vdW": 673.0, "RPBE": 473.0}]}, {"quantity": "the lowest temperature at which one dose of the precursor by itself leaves a C atom a nm² in broken ligands, in K", "methods_and_checks": ["Our own mean-field simulations of thermal ALD on one face of the film, every 25 °C from 50 to 650 °C, with rate constants from plane-wave DFT: rev-vdW-DF2's structures and vibrations, and each functional's single points. Doses are 10 Pa of the precursor for 2 s and 100 Pa of each co-reactant for 10 s. optB88-vdW is close kin to rev-vdW-DF2, and RPBE has no dispersion, which can give a molecule a false barrier to landing. The model has only the film's own surface and buries free carbon only where a quantity says so, so it can miss the decomposition that ends a real window. It assumes that by-products never return, so that an uphill cycle can run, that a dose of Si or B limits itself, and that just one layer of a compound film can react in a cycle, and mixes freely. It also assumes that H and a co-reactant's own species don't crowd the precursor's, though in DFT's layers they do. Many windows rest on that, so a note gives rev-vdW-DF2's value with shared crowding where it differs. Each cycle has its own list of steps, whose choice can change a carbon-bearing precursor's growth hundreds of times, and decide whether there is any. A full layer can jam, since a step's products need their whole size in it, which can give a false lack of growth. Growth can be very sensitive to those sizes: making one residue 7% smaller cut one cycle's a hundredfold, and giving fragments that differ only in H their own sizes, in place of one, moved some onsets by over 200 K, in several functionals alike. Growth counts as the film's where it's near its composition, the precursor doesn't go on depositing with its residues, and no one foreign solid stays favoured, with over one atom a nm² of its foreign elements on the face, through all the doses (in unlimited growth, the precursor's) of the last cycle, or of most of the last ones where they swing. One usually is after some dose, so a real film may be impure. Growth doesn't count as self-limited where a longer dose of the precursor, or of a co-reactant with Al or Zn, was found to raise the deposit steeply, to several layers. All four functionals put every checked deposition from a halide, a carbonyl or RuO4 too far uphill, by about half of its enthalpy's mean size, so a lack of growth, or etching, may be false even where they agree. This model missed our pass mark against published processes (70% of each outcome right, and temperatures within 50 K, better than guessing their median and 75% in order). So did an earlier version, whose cases guided its changes. It ran at its own doses, on flat faces, and is fitted to no case, but wasn't built blind to any. Growth counted, self-limited or not, at any temperature that the paper tried, unless one foreign solid stayed favoured. The figures are rev-vdW-DF2's. Its new cases are too few for a pass. Of 6 processes that grew the metal, it grew it in 3, but all of those are just old cases with one more dose. In 6 that grew an oxide or a nitride, it grew no metal, but nothing else either. For 7 precursors, its temperatures of decomposition were a mean 219 K from the published ones (42% of the absolute temperature; +162 K with its sign), or 120 K (23%; +40 K) if their carbon can become graphite, against 85 K for guessing their median. Many of the published ones are only upper bounds, and one is disputed. On the old cases, which are no test of the changes, it grew the metal in 19 of the 24 that did (RPBE in 4, and rev-vdW-DF2 in 2 if every adsorbate crowds every other), and wrongly in 3 of the 11 that didn't. It was off by 78 K (16%; +58 K) in 18 lowest reported temperatures of growth, against 47 K for guessing, and by 267 K (50%; +255 K) in 8 of decomposition, or 126 K (24%; +37 K) with graphite, against 86 K. Temperatures outside 50 to 650 °C count as those ends, and without graphite 9 of the 15 precursors didn't decompose below 650 °C. Most of the processes that grew the metal burn the ligands of Ru, Rh or Ir, and none confirms the model's growth from a chloride, or of a silicide or an aluminide. The model also missed our pass mark on published processes for Co, Cu, Ni, Pt, W and four nitrides, with no silicide or aluminide among them. They were listed beforehand, but the model was then changed after runs on closely related cycles, and a few weren't calculated. In rev-vdW-DF2 it grew the metal in 13 of 15 that did (7 if every adsorbate crowds every other, and 4 in RPBE), though two of those were only a Cu precursor's own decomposition. The count stayed at 13 until more of nitrogen's steps were added, which made it 14, but that came after these results had been seen, so the gain is no test. It grew the metal in just 2 of 12 more that had been set aside as poorer tests. It grew a conducting nitride in 2 of 10 that did, and only from 450 °C. Of 28 that gave an oxide, another nitride or nothing, it wrongly grew the conductor in 11 (4 with that crowding), and nothing in 14. With O₂ or O₃ as the only co-reactant, all 12 processes of Co, Cu, Ni and W really gave oxides, but it gave the metal in 7. It was off by a mean 122 K (23% of the absolute temperature; +89 K with its sign) in 11 lowest reported temperatures of growth, most of all on the nitrides, against 79 K for guessing their median. In 11 temperatures of decomposition, many only bounds and none on Cu or Ni, it was off by 264 K (51%; +264 K), or 135 K (26%; +84 K) with graphite, against 66 K. Those figures count as 650 °C the 2 that didn't grow below that, and the 7 that didn't decompose (1 with graphite)."], "members": [{"member": "NiAl(100)", "note": "Perhaps lower in optB88-vdW. With shared crowding, 373 K. Any metal from the precursor by itself grows at this compound face's rates, though it would soon cover the face, so such growth may be false. As the precursor lands, a ligand already lets go of much of its hold on the metal, so its binding includes that, and its first barriers aren't those of the whole molecule. Whether a search finds such a form is partly chance, and can make similar precursors' binding differ by over 2 eV. The precursor's carbon has no sink in the model's main runs, so any that stays shuts the face, and limits the growth by assumption. A lack of deposition by the precursor alone, or a window's upper end, is therefore no sign that it's stable. In the other limit, if its carbon can also become graphite with no barrier, which may be too easy, the precursor alone first goes on depositing at 50 °C in rev-vdW-DF2. Only bare C atoms and chains become graphite, so any other fragments can jam the face, and delay that by over 100 K. Near or below the simulated amounts of O*, DFT's layers rebuild the face or react, so their saturation is unsure, and a real face may go on reacting.", "rev-vdW-DF2": 398.0, "r²SCAN+rVV10": 423.0, "optB88-vdW": 323.0, "RPBE": 423.0}, {"member": "NiAl(110)", "note": "None up to 923 K in RPBE. With shared crowding, 423 K. Any metal from the precursor by itself grows at this compound face's rates, though it would soon cover the face, so such growth may be false. The precursor's carbon has no sink in the model's main runs, so any that stays shuts the face, and limits the growth by assumption. A lack of deposition by the precursor alone, or a window's upper end, is therefore no sign that it's stable. In the other limit, if its carbon can also become graphite with no barrier, which may be too easy, the precursor alone first goes on depositing at 75 °C in rev-vdW-DF2. Only bare C atoms and chains become graphite, so any other fragments can jam the face, and delay that by over 100 K. Near or below the simulated amounts of O*, DFT's layers rebuild the face or react, so their saturation is unsure, and a real face may go on reacting.", "rev-vdW-DF2": 398.0, "r²SCAN+rVV10": 398.0}, {"member": "Ni₂Al₃(10-11)", "note": "None up to 923 K in RPBE. Any metal from the precursor by itself grows at this compound face's rates, though it would soon cover the face, so such growth may be false. As the precursor lands, a ligand already lets go of much of its hold on the metal, so its binding includes that, and its first barriers aren't those of the whole molecule. Whether a search finds such a form is partly chance, and can make similar precursors' binding differ by over 2 eV. The precursor's carbon has no sink in the model's main runs, so any that stays shuts the face, and limits the growth by assumption. A lack of deposition by the precursor alone, or a window's upper end, is therefore no sign that it's stable. In the other limit, if its carbon can also become graphite with no barrier, which may be too easy, the precursor alone first goes on depositing at 225 °C in rev-vdW-DF2. Only bare C atoms and chains become graphite, so any other fragments can jam the face, and delay that by over 100 K. Near or below the simulated amounts of O*, DFT's layers rebuild the face or react, so their saturation is unsure, and a real face may go on reacting.", "rev-vdW-DF2": 473.0, "r²SCAN+rVV10": 473.0, "optB88-vdW": 473.0}]}, {"quantity": "the lowest temperature at which the precursor by itself goes on depositing if its carbon can also become graphite with no barrier, in K", "methods_and_checks": ["Our own mean-field simulations of thermal ALD on one face of the film, every 25 °C from 50 to 650 °C, with rate constants from plane-wave DFT: rev-vdW-DF2's structures and vibrations, and each functional's single points. Doses are 10 Pa of the precursor for 2 s and 100 Pa of each co-reactant for 10 s. optB88-vdW is close kin to rev-vdW-DF2, and RPBE has no dispersion, which can give a molecule a false barrier to landing. The model has only the film's own surface and buries free carbon only where a quantity says so, so it can miss the decomposition that ends a real window. It assumes that by-products never return, so that an uphill cycle can run, that a dose of Si or B limits itself, and that just one layer of a compound film can react in a cycle, and mixes freely. It also assumes that H and a co-reactant's own species don't crowd the precursor's, though in DFT's layers they do. Many windows rest on that, so a note gives rev-vdW-DF2's value with shared crowding where it differs. Each cycle has its own list of steps, whose choice can change a carbon-bearing precursor's growth hundreds of times, and decide whether there is any. A full layer can jam, since a step's products need their whole size in it, which can give a false lack of growth. Growth can be very sensitive to those sizes: making one residue 7% smaller cut one cycle's a hundredfold, and giving fragments that differ only in H their own sizes, in place of one, moved some onsets by over 200 K, in several functionals alike. Growth counts as the film's where it's near its composition, the precursor doesn't go on depositing with its residues, and no one foreign solid stays favoured, with over one atom a nm² of its foreign elements on the face, through all the doses (in unlimited growth, the precursor's) of the last cycle, or of most of the last ones where they swing. One usually is after some dose, so a real film may be impure. Growth doesn't count as self-limited where a longer dose of the precursor, or of a co-reactant with Al or Zn, was found to raise the deposit steeply, to several layers. All four functionals put every checked deposition from a halide, a carbonyl or RuO4 too far uphill, by about half of its enthalpy's mean size, so a lack of growth, or etching, may be false even where they agree. This model missed our pass mark against published processes (70% of each outcome right, and temperatures within 50 K, better than guessing their median and 75% in order). So did an earlier version, whose cases guided its changes. It ran at its own doses, on flat faces, and is fitted to no case, but wasn't built blind to any. Growth counted, self-limited or not, at any temperature that the paper tried, unless one foreign solid stayed favoured. The figures are rev-vdW-DF2's. Its new cases are too few for a pass. Of 6 processes that grew the metal, it grew it in 3, but all of those are just old cases with one more dose. In 6 that grew an oxide or a nitride, it grew no metal, but nothing else either. For 7 precursors, its temperatures of decomposition were a mean 219 K from the published ones (42% of the absolute temperature; +162 K with its sign), or 120 K (23%; +40 K) if their carbon can become graphite, against 85 K for guessing their median. Many of the published ones are only upper bounds, and one is disputed. On the old cases, which are no test of the changes, it grew the metal in 19 of the 24 that did (RPBE in 4, and rev-vdW-DF2 in 2 if every adsorbate crowds every other), and wrongly in 3 of the 11 that didn't. It was off by 78 K (16%; +58 K) in 18 lowest reported temperatures of growth, against 47 K for guessing, and by 267 K (50%; +255 K) in 8 of decomposition, or 126 K (24%; +37 K) with graphite, against 86 K. Temperatures outside 50 to 650 °C count as those ends, and without graphite 9 of the 15 precursors didn't decompose below 650 °C. Most of the processes that grew the metal burn the ligands of Ru, Rh or Ir, and none confirms the model's growth from a chloride, or of a silicide or an aluminide. The model also missed our pass mark on published processes for Co, Cu, Ni, Pt, W and four nitrides, with no silicide or aluminide among them. They were listed beforehand, but the model was then changed after runs on closely related cycles, and a few weren't calculated. In rev-vdW-DF2 it grew the metal in 13 of 15 that did (7 if every adsorbate crowds every other, and 4 in RPBE), though two of those were only a Cu precursor's own decomposition. The count stayed at 13 until more of nitrogen's steps were added, which made it 14, but that came after these results had been seen, so the gain is no test. It grew the metal in just 2 of 12 more that had been set aside as poorer tests. It grew a conducting nitride in 2 of 10 that did, and only from 450 °C. Of 28 that gave an oxide, another nitride or nothing, it wrongly grew the conductor in 11 (4 with that crowding), and nothing in 14. With O₂ or O₃ as the only co-reactant, all 12 processes of Co, Cu, Ni and W really gave oxides, but it gave the metal in 7. It was off by a mean 122 K (23% of the absolute temperature; +89 K with its sign) in 11 lowest reported temperatures of growth, most of all on the nitrides, against 79 K for guessing their median. In 11 temperatures of decomposition, many only bounds and none on Cu or Ni, it was off by 264 K (51%; +264 K), or 135 K (26%; +84 K) with graphite, against 66 K. Those figures count as 650 °C the 2 that didn't grow below that, and the 7 that didn't decompose (1 with graphite)."], "members": [{"member": "NiAl(100)", "note": "Perhaps lower in rev-vdW-DF2, r²SCAN+rVV10 and optB88-vdW. With shared crowding, 373 K. Any metal from the precursor by itself grows at this compound face's rates, though it would soon cover the face, so such growth may be false. As the precursor lands, a ligand already lets go of much of its hold on the metal, so its binding includes that, and its first barriers aren't those of the whole molecule. Whether a search finds such a form is partly chance, and can make similar precursors' binding differ by over 2 eV. The precursor's carbon has no sink in the model's main runs, so any that stays shuts the face, and limits the growth by assumption. A lack of deposition by the precursor alone, or a window's upper end, is therefore no sign that it's stable. In the other limit, if its carbon can also become graphite with no barrier, which may be too easy, the precursor alone first goes on depositing at 50 °C in rev-vdW-DF2. Only bare C atoms and chains become graphite, so any other fragments can jam the face, and delay that by over 100 K. Near or below the simulated amounts of O*, DFT's layers rebuild the face or react, so their saturation is unsure, and a real face may go on reacting.", "rev-vdW-DF2": 323.0, "r²SCAN+rVV10": 323.0, "optB88-vdW": 323.0, "RPBE": 398.0}, {"member": "NiAl(110)", "note": "No temperature can be given in RPBE. With shared crowding, 398 K. Any metal from the precursor by itself grows at this compound face's rates, though it would soon cover the face, so such growth may be false. The precursor's carbon has no sink in the model's main runs, so any that stays shuts the face, and limits the growth by assumption. A lack of deposition by the precursor alone, or a window's upper end, is therefore no sign that it's stable. In the other limit, if its carbon can also become graphite with no barrier, which may be too easy, the precursor alone first goes on depositing at 75 °C in rev-vdW-DF2. Only bare C atoms and chains become graphite, so any other fragments can jam the face, and delay that by over 100 K. Near or below the simulated amounts of O*, DFT's layers rebuild the face or react, so their saturation is unsure, and a real face may go on reacting.", "rev-vdW-DF2": 348.0, "optB88-vdW": 398.0}, {"member": "Ni₂Al₃(10-11)", "note": "With shared crowding, 523 K. Any metal from the precursor by itself grows at this compound face's rates, though it would soon cover the face, so such growth may be false. As the precursor lands, a ligand already lets go of much of its hold on the metal, so its binding includes that, and its first barriers aren't those of the whole molecule. Whether a search finds such a form is partly chance, and can make similar precursors' binding differ by over 2 eV. The precursor's carbon has no sink in the model's main runs, so any that stays shuts the face, and limits the growth by assumption. A lack of deposition by the precursor alone, or a window's upper end, is therefore no sign that it's stable. In the other limit, if its carbon can also become graphite with no barrier, which may be too easy, the precursor alone first goes on depositing at 225 °C in rev-vdW-DF2. Only bare C atoms and chains become graphite, so any other fragments can jam the face, and delay that by over 100 K. Near or below the simulated amounts of O*, DFT's layers rebuild the face or react, so their saturation is unsure, and a real face may go on reacting.", "rev-vdW-DF2": 498.0, "r²SCAN+rVV10": 523.0, "optB88-vdW": 498.0, "RPBE": 473.0}]}, {"quantity": "the width of the film's window of self-limited growth up to 400 °C, in K (25 for each temperature in it)", "methods_and_checks": ["Our own mean-field simulations of thermal ALD on one face of the film, every 25 °C from 50 to 650 °C, with rate constants from plane-wave DFT: rev-vdW-DF2's structures and vibrations, and each functional's single points. Doses are 10 Pa of the precursor for 2 s and 100 Pa of each co-reactant for 10 s. optB88-vdW is close kin to rev-vdW-DF2, and RPBE has no dispersion, which can give a molecule a false barrier to landing. The model has only the film's own surface and buries free carbon only where a quantity says so, so it can miss the decomposition that ends a real window. It assumes that by-products never return, so that an uphill cycle can run, that a dose of Si or B limits itself, and that just one layer of a compound film can react in a cycle, and mixes freely. It also assumes that H and a co-reactant's own species don't crowd the precursor's, though in DFT's layers they do. Many windows rest on that, so a note gives rev-vdW-DF2's value with shared crowding where it differs. Each cycle has its own list of steps, whose choice can change a carbon-bearing precursor's growth hundreds of times, and decide whether there is any. A full layer can jam, since a step's products need their whole size in it, which can give a false lack of growth. Growth can be very sensitive to those sizes: making one residue 7% smaller cut one cycle's a hundredfold, and giving fragments that differ only in H their own sizes, in place of one, moved some onsets by over 200 K, in several functionals alike. Growth counts as the film's where it's near its composition, the precursor doesn't go on depositing with its residues, and no one foreign solid stays favoured, with over one atom a nm² of its foreign elements on the face, through all the doses (in unlimited growth, the precursor's) of the last cycle, or of most of the last ones where they swing. One usually is after some dose, so a real film may be impure. Growth doesn't count as self-limited where a longer dose of the precursor, or of a co-reactant with Al or Zn, was found to raise the deposit steeply, to several layers. All four functionals put every checked deposition from a halide, a carbonyl or RuO4 too far uphill, by about half of its enthalpy's mean size, so a lack of growth, or etching, may be false even where they agree. This model missed our pass mark against published processes (70% of each outcome right, and temperatures within 50 K, better than guessing their median and 75% in order). So did an earlier version, whose cases guided its changes. It ran at its own doses, on flat faces, and is fitted to no case, but wasn't built blind to any. Growth counted, self-limited or not, at any temperature that the paper tried, unless one foreign solid stayed favoured. The figures are rev-vdW-DF2's. Its new cases are too few for a pass. Of 6 processes that grew the metal, it grew it in 3, but all of those are just old cases with one more dose. In 6 that grew an oxide or a nitride, it grew no metal, but nothing else either. For 7 precursors, its temperatures of decomposition were a mean 219 K from the published ones (42% of the absolute temperature; +162 K with its sign), or 120 K (23%; +40 K) if their carbon can become graphite, against 85 K for guessing their median. Many of the published ones are only upper bounds, and one is disputed. On the old cases, which are no test of the changes, it grew the metal in 19 of the 24 that did (RPBE in 4, and rev-vdW-DF2 in 2 if every adsorbate crowds every other), and wrongly in 3 of the 11 that didn't. It was off by 78 K (16%; +58 K) in 18 lowest reported temperatures of growth, against 47 K for guessing, and by 267 K (50%; +255 K) in 8 of decomposition, or 126 K (24%; +37 K) with graphite, against 86 K. Temperatures outside 50 to 650 °C count as those ends, and without graphite 9 of the 15 precursors didn't decompose below 650 °C. Most of the processes that grew the metal burn the ligands of Ru, Rh or Ir, and none confirms the model's growth from a chloride, or of a silicide or an aluminide. The model also missed our pass mark on published processes for Co, Cu, Ni, Pt, W and four nitrides, with no silicide or aluminide among them. They were listed beforehand, but the model was then changed after runs on closely related cycles, and a few weren't calculated. In rev-vdW-DF2 it grew the metal in 13 of 15 that did (7 if every adsorbate crowds every other, and 4 in RPBE), though two of those were only a Cu precursor's own decomposition. The count stayed at 13 until more of nitrogen's steps were added, which made it 14, but that came after these results had been seen, so the gain is no test. It grew the metal in just 2 of 12 more that had been set aside as poorer tests. It grew a conducting nitride in 2 of 10 that did, and only from 450 °C. Of 28 that gave an oxide, another nitride or nothing, it wrongly grew the conductor in 11 (4 with that crowding), and nothing in 14. With O₂ or O₃ as the only co-reactant, all 12 processes of Co, Cu, Ni and W really gave oxides, but it gave the metal in 7. It was off by a mean 122 K (23% of the absolute temperature; +89 K with its sign) in 11 lowest reported temperatures of growth, most of all on the nitrides, against 79 K for guessing their median. In 11 temperatures of decomposition, many only bounds and none on Cu or Ni, it was off by 264 K (51%; +264 K), or 135 K (26%; +84 K) with graphite, against 66 K. Those figures count as 650 °C the 2 that didn't grow below that, and the 7 that didn't decompose (1 with graphite)."], "members": [{"member": "NiAl(100)", "note": "Any metal from the precursor by itself grows at this compound face's rates, though it would soon cover the face, so such growth may be false. As the precursor lands, a ligand already lets go of much of its hold on the metal, so its binding includes that, and its first barriers aren't those of the whole molecule. Whether a search finds such a form is partly chance, and can make similar precursors' binding differ by over 2 eV. The precursor's carbon has no sink in the model's main runs, so any that stays shuts the face, and limits the growth by assumption. A lack of deposition by the precursor alone, or a window's upper end, is therefore no sign that it's stable. In the other limit, if its carbon can also become graphite with no barrier, which may be too easy, the precursor alone first goes on depositing at 50 °C in rev-vdW-DF2. Only bare C atoms and chains become graphite, so any other fragments can jam the face, and delay that by over 100 K. Near or below the simulated amounts of O*, DFT's layers rebuild the face or react, so their saturation is unsure, and a real face may go on reacting.", "rev-vdW-DF2": 0.0, "r²SCAN+rVV10": 0.0, "optB88-vdW": 0.0, "RPBE": 0.0}, {"member": "NiAl(110)", "note": "Any metal from the precursor by itself grows at this compound face's rates, though it would soon cover the face, so such growth may be false. The precursor's carbon has no sink in the model's main runs, so any that stays shuts the face, and limits the growth by assumption. A lack of deposition by the precursor alone, or a window's upper end, is therefore no sign that it's stable. In the other limit, if its carbon can also become graphite with no barrier, which may be too easy, the precursor alone first goes on depositing at 75 °C in rev-vdW-DF2. Only bare C atoms and chains become graphite, so any other fragments can jam the face, and delay that by over 100 K. Growth counts as self-limited at 250 to 425 °C in rev-vdW-DF2; 300 to 575 °C in optB88-vdW, though it's unlimited at a lower temperature. Only thresholds tell the two apart, so it may still rise in step with the dose. In rev-vdW-DF2 at 325 to 400 °C a dose converts or removes nearly all of the main solid in the one layer within reach, so with a deeper reach it might go on. Near or below the simulated amounts of O*, DFT's layers rebuild the face or react, so their saturation is unsure, and a real face may go on reacting.", "rev-vdW-DF2": 0.0, "r²SCAN+rVV10": 0.0, "optB88-vdW": 0.0, "RPBE": 0.0}, {"member": "Ni₂Al₃(10-11)", "note": "Any metal from the precursor by itself grows at this compound face's rates, though it would soon cover the face, so such growth may be false. As the precursor lands, a ligand already lets go of much of its hold on the metal, so its binding includes that, and its first barriers aren't those of the whole molecule. Whether a search finds such a form is partly chance, and can make similar precursors' binding differ by over 2 eV. The precursor's carbon has no sink in the model's main runs, so any that stays shuts the face, and limits the growth by assumption. A lack of deposition by the precursor alone, or a window's upper end, is therefore no sign that it's stable. In the other limit, if its carbon can also become graphite with no barrier, which may be too easy, the precursor alone first goes on depositing at 225 °C in rev-vdW-DF2. Only bare C atoms and chains become graphite, so any other fragments can jam the face, and delay that by over 100 K. Growth counts as self-limited at 275 to 375, 425 and 500 to 650 °C in rev-vdW-DF2; 575 to 650 °C in r²SCAN+rVV10; 625 to 650 °C in optB88-vdW, though it's unlimited at a lower temperature. Only thresholds tell the two apart, so it may still rise in step with the dose. Near or below the simulated amounts of O*, DFT's layers rebuild the face or react, so their saturation is unsure, and a real face may go on reacting.", "rev-vdW-DF2": 0.0, "r²SCAN+rVV10": 0.0, "optB88-vdW": 0.0, "RPBE": 0.0}], "agreement": {"margin": 25.0, "all methods but RPBE": {"on_each_member's_sign": {"agree": 0, "disagree": 0, "too_close_to_tell": 3}, "on_each_pair's_order": {"agree": 0, "disagree": 0, "too_close_to_tell": 3}}, "all methods": {"on_each_member's_sign": {"agree": 0, "disagree": 0, "too_close_to_tell": 3}, "on_each_pair's_order": {"agree": 0, "disagree": 0, "too_close_to_tell": 3}}, "r²SCAN+rVV10 against rev-vdW-DF2": {"on_each_member's_sign": {"agree": 0, "disagree": 0, "too_close_to_tell": 3}, "on_each_pair's_order": {"agree": 0, "disagree": 0, "too_close_to_tell": 3}, "mean_difference": 0.0, "mean_absolute_difference_as_percent_of_the_mean_size": null, "mean_absolute_difference_in_changes_between_members_as_percent_of_their_mean_size": null}, "optB88-vdW against rev-vdW-DF2": {"on_each_member's_sign": {"agree": 0, "disagree": 0, "too_close_to_tell": 3}, "on_each_pair's_order": {"agree": 0, "disagree": 0, "too_close_to_tell": 3}, "mean_difference": 0.0, "mean_absolute_difference_as_percent_of_the_mean_size": null, "mean_absolute_difference_in_changes_between_members_as_percent_of_their_mean_size": null}, "RPBE against rev-vdW-DF2": {"on_each_member's_sign": {"agree": 0, "disagree": 0, "too_close_to_tell": 3}, "on_each_pair's_order": {"agree": 0, "disagree": 0, "too_close_to_tell": 3}, "mean_difference": 0.0, "mean_absolute_difference_as_percent_of_the_mean_size": null, "mean_absolute_difference_in_changes_between_members_as_percent_of_their_mean_size": null}}}]}